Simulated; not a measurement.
{"formula": "Y7OsBr12", "space_group": "R-3", "property": "plasma frequency and Fermi velocity", "method": {"name": "r²SCAN+rVV10", "program": "The DFT code and BoltzTraP2 26.3.1", "known_error": "In our tests on 28 metals, its plasma frequencies missed the measured ones by 13% in the median and were mostly too high, most of all in the magnets Fe and FeSn, at 1.7 and 2.6 times the measured."}, "notes": ["BoltzTraP2 interpolated the bands from 172 irreducible k-points. The sums over the Fermi surface are at 300 K, without spin–orbit coupling. The plasma frequency is Drude's, unscreened. All electrons are taken to have one mean free path λ, which isn't calculated. Correlations that make electrons heavier are left out.", "These are the figures of the magnetic order that is given, and can change much with that order.", "The remaining notes are on the crystal's structure and ground state.", "Without a U, r²SCAN+rVV10 can turn an insulating oxide or halide with moments into a metal.", "r²SCAN+rVV10 can give a metal moments that are too large, or that the real one lacks, and can choose the wrong order."], "structure": {"cell": {"a": 14.597, "c": 9.994}, "sites": [["Y", "3a", 0, 0, 0], ["Y", "18f", 0.0455, 0.1668, 0.3476], ["Os", "3b", 0, 0, 0.5], ["Br", "18f", 0.0203, 0.588, 0.1608], ["Br", "18f", 0.05, 0.1812, 0.8457]], "relaxed_in": "r²SCAN+rVV10", "starting_structure": "a guess, made by putting other elements into another crystal's structure, and relaxing or resizing it with learned potentials"}, "values": {"plasma_frequency_eV": 0.72, "rms_fermi_velocity_1e5_m_per_s": 1.93, "resistivity_times_mean_free_path_1e-16_ohm_m2": 186, "lowest_plasma_frequency_eV": 0.58, "highest_plasma_frequency_eV": 0.78, "resistivity_times_mean_free_path_along_best_axis_1e-16_ohm_m2": 160, "resistivity_times_mean_free_path_along_worst_axis_1e-16_ohm_m2": 278, "spin_polarisation_of_current_percent": -100}, "ground_state": {"method": "r²SCAN+rVV10", "program": "dft", "energy_above_hull_meV_per_atom": 7, "magnetic_order": "ferromagnetic"}, "notes_on_the_results": {"notes": ["The plasma frequency is 0.78 eV in the ab plane and 0.58 along c, with a root mean square of 0.72.", "The resistivity times λ is 160 × 10⁻¹⁶ Ω m² in the ab plane and 278 along c, with a harmonic mean of 186.", "The mean plasma frequency is 0.01 eV for the majority spin and 0.72 eV for the minority spin, which add in squares. In these sums the two spins have 0.00 and 0.16 states per eV and atom. With one relaxation time, the current's spin polarisation is 100%, in favour of the minority spin."]}, "run_times": {"this_property": ["r²SCAN+rVV10 single point with band energies, 5 runs (20 atoms, 162 k-points, spin-polarised): from 17 s (bands at 23 k-points) to 5.3 min (bands at 320 k-points) on 16 vCPUs, summing to 9.4 min.", "BoltzTraP2, band interpolation and Boltzmann transport, 3 runs (20 atoms): from 3 s (10 bands, 23 irreducible k-points) to 3 s (12 bands, 172 irreducible k-points) on 4 vCPUs (AMD EPYC), summing to 9 s.", "Together these used 2.5 vCPU-hours."]}}